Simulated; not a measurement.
{"material": "P3₁21 IrGe₄(10-10) on C222₁ Y₃TaO₇(110)", "family": "metals on semiconductors and insulators", "design": {"substrate": "Y3TaO7", "film": "IrGe4", "fit": 1}, "method": "One abrupt interface between two stoichiometric slabs in vacuum, at 0 K, with the film strained to the substrate. Indices are on the axes of each space group's standard setting. Each crystal was relaxed beforehand in r²SCAN+rVV10 in VASP. The learned potential PET-MAD ranked its faces and endings, and with D3 chose the arrangement, and but for magnetic metals and some other magnets set the film's thinning and inner displacements and each slab's far face, which DFT holds as they are. r²SCAN+rVV10 in our DFT code (PAW, 480 eV, dipole correction) relaxed up to 6 Å on each side of the interface, and the same atoms of each slab alone, for up to three pairs of endings. The values are those of the pair with the highest work of separation less the cost of its two cuts, which is the potential's less what the bare slabs gain in DFT. Band edges are those of the unstrained bulk crystals in HSE06, plus any spin–orbit shift from r²SCAN in VASP, lined up by the atoms' potentials in each slab's middle, and followed to the interface along any field there.", "check_against_measurements": {"summary": "The barriers were compared with published measurements on 249 pairs, whatever face was measured and with a pair's two barriers related by its measured gap, and were 0.45 eV off for electrons and 0.53 for holes (root mean square), with the largest misses on wide gaps. Their differences between two substrates under one metal beat predicting none, though for electrons only narrowly without the gaps of over 5 eV, but those between two metals on one substrate didn't: they were 0.44 eV off against 0.38, though 70% of those measured at 0.2 eV or more had the right sign. The works were compared with those of 62 pairs, mostly from liquid drops on ceramics or glass and then raised by 28% (the median by which the solid metals' calculated surface energies exceed their liquids' measured surface tensions), and were 0.76 J/m² too high on average, most of all on nitrides, SiC and diamond, and their differences were worse than predicting none (1.04 against 0.54 J/m²). The dipole is unchecked. Where two metals' barriers were calculated to differ by 0.65 eV or more, the measured difference was typically a third of that, so a ranking of metals is the calculation's, and may not hold in real contacts. The 25 electron barriers that were calculated at 0.6 eV or less, with 1.5 eV or more for holes, were 0.5 eV too low on average. About a fifth of the library was added after this comparison: most of its magnets, ordered alloys and semimetals, every crystal of over 24 atoms, and those with Pr, Nd or a noble gas. Eleven electron barriers with those metals, seven of them Cr's, were then 0.77 eV off, or 0.43 without Cr on BN, which was 2.2 eV too low. Three more were stopped unfinished.", "properties": {"electron barrier": {"bar": "missed, with an error in a change of substrate of 0.63 eV, against a bar of 0.40 and 1.31 for predicting no change", "least_change_taken_as_resolved": "0.65 eV"}, "hole barrier": {"bar": "missed, with an error in a change of substrate of 0.80 eV, against a bar of 0.40 and 1.71 for predicting no change", "least_change_taken_as_resolved": "0.8 eV"}}, "failed": {"a barrier's change between two metals on one substrate": "an error of 0.44 eV, against a bar of 0.40 and 0.38 for predicting no change", "work of separation": "an error in a change of 1.04 J/m², against a bar of 0.45 and 0.54 for predicting no change"}}, "known_limit": "Against measurements of liquid metals on crystals with a gap, this method's works of separation did worse than predicting no change. They are those of ideal, clean faces, and can be many times the measured ones, above all on diamond, SiC and nitrides.", "warnings": ["Nothing tests how far the two crystals would react in time, or whether this interface could be grown. Other faces, endings or oxygen contents can give very different values."], "caution": "Some of these results are doubtful; see the notes after them.", "substrate": {"formula": "Y3TaO7", "space_group": "C222_1", "lattice_lengths_A": [7.451, 10.467, 7.424], "face": "(110)", "cells_in_the_ending": 1, "outer_planes_before_relaxing": "O₃, Y₂ at 0.9 Å, Y₂ at 1.2 Å, O₃ at 1.9 Å (the cut goes through a plane of O₄, and leaves it partly filled, with O₃)", "on_the_relaxed_bare_face": "each element's outermost atom lies at a depth of 0.0 Å for O, 0.7 Å for Y and 4.0 Å for Ta", "hse06_gap_eV": 5.07, "r2scan_rvv10_gap_without_spin_orbit_coupling_eV": 4.06, "spin_orbit_coupling_included": true, "bare_ionisation_energy_eV": 7.09, "bare_electron_affinity_eV": 2.03}, "film": {"formula": "IrGe4", "space_group": "P3_121", "lattice_lengths_A": [6.206, 6.206, 7.779], "face": "(10-10)", "cells_in_the_ending": 1, "outer_planes_before_relaxing": "IrGe, Ge at 0.7 Å, Ge₂ at 1.3 Å, Ge at 1.9 Å (the cut goes through a plane of IrGe₂, and leaves it partly filled, with IrGe)", "on_the_relaxed_bare_face": "each element's outermost atom lies at a depth of 0.0 Å for Ge and 0.4 Å for Ir", "note": "The lattice lengths are the unstrained crystal's, and the bare levels the strained film's.", "bare_work_function_eV": 4.7}, "fit": "1 cell of IrGe₄(10-10) on 1 of Y₃TaO₇(110), with [1-210] along [1-10], in 47.7 Å² and 111 atoms; the film is strained by +3.5% and −4.6% in the plane and +0.6% along its normal", "values": {"electron_barrier_eV": 1.23, "hole_barrier_eV": 3.83, "work_of_separation_J_per_m2": 1.46, "shortest_distance_across_A": 1.9, "interface_dipole_eV": 1.44}, "standard_errors": {}, "definitions": {"electron_barrier_eV": "The substrate's conduction edge less the Fermi level.", "hole_barrier_eV": "The Fermi level less the substrate's valence edge.", "work_of_separation_J_per_m2": "The energy to part the interface into two relaxed slabs, with the film still strained.", "shortest_distance_across_A": "The shortest distance between an atom of the substrate and one of the film.", "interface_dipole_eV": "How far joining raises the film's levels against the substrate's, from where a common vacuum level puts them."}, "search": ["the learned potential PET-MAD, with D3's dispersion, relaxed 120 placings of 6 pairs of endings, and has a work of separation of 1.60 J/m² for this one", "Y₃TaO₇ ends, before relaxing and in one cell of its face, in O₃, Y₂ at 0.9 Å, Y₂ at 1.2 Å, O₃ at 1.9 Å (the cut goes through a plane of O₄, and leaves it partly filled, with O₃)", "IrGe₄ ends, before relaxing and in one cell of its face, in IrGe, Ge at 0.7 Å, Ge₂ at 1.3 Å, Ge at 1.9 Å (the cut goes through a plane of IrGe₂, and leaves it partly filled, with IrGe)", "IrGe₄ is chiral, and the search may have laid it in either hand"], "other_endings": ["in the same DFT with IrGe₄ ending in Ge, Ge at 0.7 Å, IrGe at 1.2 Å, Ge at 1.6 Å (the cut goes through a plane of Ge₂, and leaves it partly filled, with Ge), which ranks 0.04 J/m² behind: electron barrier 1.53 eV, hole barrier 3.54 eV, dipole +1.01 eV and work of separation 1.39 J/m², with a bare work function of 4.57 eV for IrGe₄ and Ge–O nearest across (its joined cell's furthest atom, of Ge, moved 0.72 Å)", "in the same DFT with IrGe₄ ending in Ge, Ge at 0.8 Å, IrGe₂ at 1.2 Å, Ge at 1.6 Å (the cut goes through a plane of Ge₂, and leaves it partly filled, with Ge), which ranks 0.32 J/m² behind: electron barrier 1.46 eV, hole barrier 3.60 eV, dipole +1.12 eV and work of separation 1.10 J/m², with a bare work function of 4.61 eV for IrGe₄ and Ge–O nearest across (its joined cell's furthest atom, of Ge, moved 0.79 Å)"], "bonding": "shortest distance across 1.90 Å (Ge–O, the film's atom first); contacts within 1.17 times their covalent radii and 0.7 Å of both atoms' shortest: Ge–O 6.3 per nm² at 1.90–2.02 Å, Ir–Y 6.3 per nm² at 3.07–3.38 Å, Ge–Y 2.1 per nm² at 3.18 Å", "structure": {"cell_A": [[6.424, 0.0, 0.0], [0.0, 7.424, 0.0], [0.0, 0.0, 48.0]], "symbols": "O O O O Ta Y Y Ta O O O O O O O Y Y Y Y O O O O O O O Ta Y Y Ta O O O O O O O Y Y Y Y O O O O O O O Ta Y Y Ta O O O O O O O Y Y Y Y O O O Ge Ge Ir Ge Ge Ge Ge Ge Ir Ge Ge Ge Ge Ir Ge Ge Ge Ir Ge Ge Ge Ge Ge Ir Ge Ge Ge Ge Ir Ge Ge Ge Ir Ge Ge Ge Ge Ge Ir Ge Ge Ge Ge Ir Ge", "substrate_atoms": 66, "positions_from_the_learned_potential_A": [[3.73, 2.91, 6.72], [6.21, 7.15, 7.88], [3.83, 5.58, 7.99], [6.27, 4.0, 7.9], [4.36, 3.65, 8.19], [0.97, 1.96, 8.33], [1.39, 5.59, 8.33], [4.41, 7.37, 8.52], [2.57, 0.38, 8.16], [5.03, 1.82, 8.86], [2.39, 3.6, 8.94], [4.41, 7.16, 10.36], [4.54, 3.87, 10.4], [1.07, 1.75, 10.46], [1.11, 5.65, 10.52], [5.36, 1.85, 11.18], [2.41, 3.73, 11.18], [2.11, 7.42, 11.64], [5.49, 5.47, 11.59], [3.31, 1.87, 12.21], [3.4, 5.57, 12.26], [6.32, 0.19, 12.47], [6.19, 3.4, 12.56], [1.99, 7.24, 13.96], [5.91, 5.57, 14.05], [1.94, 4.02, 14.11], [0.06, 3.71, 14.45], [3.05, 1.91, 14.45], [3.49, 5.62, 14.46], [0.05, 0.0, 14.46], [4.6, 0.31, 14.8], [0.63, 1.86, 14.86], [4.55, 3.52, 14.95], [0.35, 7.12, 16.35], [0.22, 3.9, 16.44], [3.14, 1.86, 16.65], [3.22, 5.57, 16.71], [1.03, 1.8, 17.28], [4.43, 3.71, 17.33], [4.21, 0.0, 17.65], [1.19, 5.51, 17.7], [5.42, 1.86, 18.27], [5.5, 5.57, 18.33], [2.0, 0.19, 18.54], [1.87, 3.4, 18.63], [4.09, 7.23, 20.05], [1.59, 5.56, 20.14], [4.06, 3.97, 20.13], [2.2, 3.7, 20.51], [5.14, 1.9, 20.47], [5.59, 5.58, 20.49], [2.18, 7.41, 20.54], [0.26, 0.26, 20.99], [2.72, 1.85, 20.93], [0.26, 3.49, 20.98], [2.47, 7.14, 22.45], [2.4, 3.88, 22.58], [5.2, 1.9, 22.66], [5.21, 5.54, 22.67], [3.19, 1.79, 23.44], [0.08, 3.7, 23.27], [6.3, 0.02, 23.38], [3.29, 5.57, 23.89], [1.11, 1.74, 24.28], [1.0, 5.67, 24.28], [4.23, 0.09, 24.61], [5.27, 0.7, 41.28], [1.5, 6.94, 40.94], [5.62, 6.03, 40.11], [1.14, 2.17, 40.58], [3.64, 2.2, 40.11], [1.15, 4.56, 39.83], [4.93, 4.0, 38.93], [3.3, 6.2, 39.12], [2.16, 0.93, 38.48], [6.4, 7.23, 38.2], [1.14, 3.07, 37.72], [4.45, 1.27, 37.52], [3.0, 4.64, 36.98], [5.3, 3.41, 36.52], [0.15, 5.56, 36.26], [1.94, 0.62, 36.02], [4.54, 7.11, 35.27], [2.27, 5.88, 34.86], [3.83, 2.16, 34.86], [0.32, 2.17, 34.85], [4.53, 4.64, 34.44], [1.91, 3.73, 33.66], [0.16, 6.22, 33.46], [5.32, 0.93, 33.14], [3.1, 7.13, 32.79], [4.42, 3.07, 32.23], [1.21, 1.25, 32.07], [6.3, 4.62, 31.51], [2.11, 3.4, 31.16], [3.38, 5.53, 30.83], [5.14, 0.63, 30.64], [1.33, 7.06, 29.88], [5.5, 5.91, 29.45], [0.56, 2.17, 29.43], [3.49, 2.14, 29.45], [1.37, 4.57, 29.02], [5.12, 3.68, 28.37], [3.45, 6.39, 28.02], [2.0, 0.94, 27.81], [6.25, 7.12, 27.33], [0.71, 2.21, 26.11], [4.21, 1.08, 26.32], [2.75, 4.3, 26.71], [4.98, 3.4, 25.92], [0.36, 5.12, 25.97]], "relaxed_positions_A": [[3.73, 2.91, 6.72], [6.21, 7.15, 7.88], [3.83, 5.58, 7.99], [6.27, 4.0, 7.9], [4.36, 3.65, 8.19], [0.97, 1.96, 8.33], [1.39, 5.59, 8.33], [4.41, 7.37, 8.52], [2.57, 0.38, 8.16], [5.03, 1.82, 8.86], [2.39, 3.6, 8.94], [4.41, 7.16, 10.36], [4.54, 3.87, 10.4], [1.07, 1.75, 10.46], [1.11, 5.65, 10.52], [5.36, 1.85, 11.18], [2.41, 3.73, 11.18], [2.11, 7.42, 11.64], [5.49, 5.47, 11.59], [3.31, 1.87, 12.21], [3.4, 5.57, 12.26], [6.32, 0.19, 12.47], [6.19, 3.4, 12.56], [1.99, 7.24, 13.96], [5.91, 5.57, 14.05], [1.94, 4.02, 14.11], [0.06, 3.71, 14.45], [3.05, 1.91, 14.45], [3.49, 5.62, 14.46], [0.05, 0.0, 14.46], [4.6, 0.31, 14.8], [0.63, 1.86, 14.86], [4.55, 3.52, 14.95], [0.35, 7.12, 16.35], [0.22, 3.9, 16.44], [3.14, 1.86, 16.65], [3.22, 5.57, 16.71], [1.03, 1.8, 17.28], [4.43, 3.71, 17.33], [4.21, 0.0, 17.65], [1.19, 5.51, 17.7], [5.42, 1.86, 18.27], [5.5, 5.57, 18.33], [2.0, 0.19, 18.54], [1.87, 3.4, 18.63], [4.09, 7.23, 20.03], [1.61, 5.57, 20.14], [4.07, 3.97, 20.1], [2.2, 3.71, 20.53], [5.13, 1.9, 20.48], [5.59, 5.58, 20.49], [2.18, 7.42, 20.56], [0.27, 0.26, 20.98], [2.72, 1.85, 20.94], [0.25, 3.49, 20.96], [2.47, 7.13, 22.45], [2.41, 3.92, 22.54], [5.21, 1.9, 22.65], [5.22, 5.55, 22.67], [3.23, 1.8, 23.49], [0.08, 3.69, 23.28], [6.32, 0.03, 23.4], [3.32, 5.57, 23.92], [1.12, 1.78, 24.25], [1.01, 5.66, 24.31], [4.27, 0.09, 24.59], [5.21, 0.68, 41.32], [1.45, 6.92, 40.98], [5.56, 6.01, 40.15], [1.09, 2.15, 40.62], [3.58, 2.18, 40.16], [1.1, 4.54, 39.88], [4.88, 3.98, 38.98], [3.25, 6.18, 39.17], [2.11, 0.91, 38.52], [6.35, 7.21, 38.24], [1.09, 3.04, 37.76], [4.4, 1.25, 37.56], [2.94, 4.62, 37.02], [5.25, 3.39, 36.57], [0.09, 5.54, 36.3], [1.89, 0.6, 36.07], [4.48, 7.09, 35.31], [2.22, 5.86, 34.9], [3.77, 2.14, 34.9], [0.26, 2.15, 34.9], [4.47, 4.62, 34.49], [1.85, 3.71, 33.7], [0.1, 6.2, 33.5], [5.27, 0.91, 33.19], [3.04, 7.11, 32.84], [4.36, 3.05, 32.28], [1.15, 1.23, 32.12], [6.25, 4.6, 31.55], [2.06, 3.38, 31.2], [3.33, 5.52, 30.88], [5.08, 0.6, 30.68], [1.32, 7.05, 29.89], [5.44, 5.87, 29.49], [0.54, 2.13, 29.46], [3.44, 2.13, 29.5], [1.3, 4.57, 29.07], [5.09, 3.63, 28.37], [3.44, 6.35, 27.99], [2.0, 0.93, 27.79], [6.22, 7.1, 27.36], [0.7, 2.22, 26.12], [4.2, 1.08, 26.36], [2.67, 4.21, 26.72], [4.95, 3.37, 25.9], [0.25, 5.13, 25.97]], "largest_force_eV_per_A": 0.031}, "notes_on_the_results": {"warnings": ["Y₃TaO₇'s bare levels, and so the dipole, are those of its partly filled plane, and may be far from a real surface's. So may the line-up, where the crystals hardly bond."]}, "run_times": ["structure search with the learned potential PET-MAD and D3 (111 atoms): 593 s on 16 vCPUs (AMD EPYC).", "r²SCAN+rVV10 potentials and edges of a bulk crystal in our DFT code (22 atoms): 15 s on 16 vCPUs (AMD EPYC).", "HSE06 band edges of a bulk crystal in our DFT code (22 atoms): 13 s on 60 vCPUs (AMD EPYC).", "r²SCAN+rVV10 relaxation of a slab in our DFT code, 7 runs (45 to 111 atoms): 55 to 427 s each on 16 vCPUs (AMD EPYC, Intel Xeon).", "r²SCAN+rVV10 single point of a slab in our DFT code, 7 runs (45 to 111 atoms): 46 to 207 s each on 16 vCPUs (AMD EPYC, Intel Xeon)."]}